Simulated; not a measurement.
{"formula": "RbLiGd2S4", "space_group": "Cmcm", "property": "effective masses", "method": {"name": "r²SCAN without spin–orbit coupling or phonons, as the bare bands' conductivity masses, averaged over each edge's carriers at 300 K", "program": "The DFT code and BoltzTraP2 26.3.1", "known_error": "We have no test on magnets, whose masses depend strongly on the functional."}, "notes": ["A carrier's mass is the harmonic mean over directions.", "The distance to the next band is the least at one k-point, among the states within 0.1 eV of the edge.", "Spin–orbit coupling on its heavy atoms can change the masses markedly.", "The moments are held in their order, which a real crystal may have lost at 300 K. Another order, even of nearly the same energy, can halve or double a heavy mass.", "Coordinates of k are in the reciprocal axes of the conventional cell.", "The remaining notes are on the crystal's structure and ground state.", "The gap in r²SCAN is typically 20 to 30% too narrow, by our tests.", "r²SCAN can choose the wrong magnetic order, or give one to a crystal that really has none."], "structure": {"cell": {"a": 4.083, "b": 13.694, "c": 14.069}, "sites": [["Rb", "4c", 0, 0.1063, 0.25], ["Li", "4c", 0, 0.8301, 0.25], ["Gd", "8f", 0, 0.366, 0.0604], ["S", "4a", 0, 0, 0], ["S", "4c", 0, 0.4185, 0.25], ["S", "8f", 0, 0.2601, 0.6062]], "relaxed_in": "r²SCAN", "starting_structure": "a guess, made by putting other elements into another crystal's structure, and relaxing or resizing it with learned potentials"}, "values": {"electron_mass_mₑ": 0.73, "electron_masses_by_direction_mₑ": {"along a": 0.38, "along b": 0.97, "along c": 2.4}, "electron_density_of_states_mass_mₑ": 0.9, "effective_density_of_conduction_states_at_300_K_per_cm3": 2.1e+19, "conduction_bottom_at": "zone-boundary point k = (0, 1, 0)", "distance_to_the_next_conduction_band_of_its_spin_eV": 0.0, "hole_mass_mₑ": 1.6, "hole_masses_by_direction_mₑ": {"along c": 0.78, "along a": 2.4, "along b": 4.5}, "hole_density_of_states_mass_mₑ": 3.5, "effective_density_of_valence_states_at_300_K_per_cm3": 1.7e+20, "valence_top_at": "near k = (0, 1, 0.39)", "distance_to_the_next_valence_band_of_its_spin_eV": 0.0}, "ground_state": {"method": "r²SCAN", "program": "dft", "energy_above_hull_meV_per_atom": 0, "magnetic_order": "antiferromagnetic"}, "run_times": {"this_property": ["r²SCAN single point with band energies, 7 runs (16 atoms, 96 k-points, spin-polarised): from 23 s (bands at 1 k-point) to 3.0 min (bands at 320 k-points) on 16 vCPUs (Intel Xeon), summing to 9.4 min.", "BoltzTraP2, band interpolation and Boltzmann transport (16 atoms, 16 bands, 651 irreducible k-points): 24 s on 4 vCPUs (Intel Xeon).", "Together these used 2.5 vCPU-hours."]}}